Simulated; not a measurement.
{"formula": "BiMgAtO6", "space_group": "P312", "property": "Bader charges", "method": {"name": "r²SCAN, with Bader's analysis of the density", "program": "our DFT code", "known_error": "In our tests on over 100 crystals, our DFT code's and VASP's mean charges of an element differed by 0.01 e in the median, and by about 0.3 e at most, in perchlorates, where our DFT code's match a calculation with all the electrons."}, "notes": ["A Bader charge is not an oxidation state: in a salt it's usually smaller, and in an alloy it also counts how the atoms share the space.", "Our own script averages the atoms' charges, and gives any maximum of the density on a bond between two like atoms of a non-metal or metalloid to those atoms.", "The values leave out spin–orbit coupling.", "The remaining notes are on the crystal's structure and ground state.", "Nearly all the compounds of At from which the hull is built are copies of like elements' compounds, so a missing competing phase is likelier than usual.", "Spin–orbit coupling, left out unless a result names it, is strong in At. In our r²SCAN tests it raised four astatides' formation energies by 0.2 eV per At atom, lowered KAtF₄'s by as much, and narrowed the astatides' gaps by up to 0.9 eV.", "With spin–orbit coupling a gap in r²SCAN is usually too narrow, so it needn't be nearer the real one than the gap without."], "values": {"mean_charges_e": {"Bi": 2.13, "Mg": 1.76, "At": 3.29, "O": -1.2}, "mean_basin_volumes_Å3": {"Bi": 17.8, "Mg": 4.6, "At": 11.4, "O": 14.8}}, "structure": {"cell": {"a": 5.347, "c": 4.964}, "sites": [["Bi", "1a", 0, 0, 0], ["Mg", "1d", "1/3", "2/3", 0.5], ["At", "1f", "2/3", "1/3", 0.5], ["O", "6l", 0.3668, 0.011, 0.7234]], "relaxed_in": "r²SCAN", "starting_structure": "a guess, made by putting other elements into another crystal's structure, with its cell estimated from like compounds, by learned potentials and a fit to DFT's volumes"}, "ground_state": {"method": "r²SCAN", "program": "our DFT code", "energy_above_hull_meV_per_atom": 99, "magnetic_order": "none"}, "notes_on_the_results": {"notes": ["The remaining notes are on the crystal's structure and ground state.", "At its size, the gap in r²SCAN is typically 20 to 40% too narrow, by our tests, and can be under half the real one."]}, "run_times": {"this_property": ["Our DFT code, r²SCAN single point with Bader charges (9 atoms, 392 k-points): 38 s on 4 vCPUs (Intel Xeon)."]}}